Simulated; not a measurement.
{"formula": "Sc(SeO3)Br", "space_group": "Pnma", "property": "effective masses", "method": {"name": "r²SCAN without spin–orbit coupling or phonons, as the bare bands' conductivity masses, averaged over each edge's carriers at 300 K", "program": "The DFT code and BoltzTraP2 26.3.1", "known_error": "We have no test on bands as narrow as its holes', whose masses depend strongly on the functional, and whose real carriers often hop as small polarons, while in our tests the electrons' masses of 12 semiconductors were 8% off HSE06's."}, "notes": ["A carrier's mass is the harmonic mean over directions.", "The distance to the next band is the least at one k-point, among the states within 0.1 eV of the edge.", "Coordinates of k are in the reciprocal axes of the conventional cell.", "The remaining notes are on the crystal's structure and ground state.", "The gap in r²SCAN is typically 20 to 30% too narrow, by our tests."], "caution": "Some of these results are doubtful; see the notes after them.", "values": {"electron_mass_mₑ": 2.4, "electron_masses_by_direction_mₑ": {"along b": 0.94, "along c": 7.7, "along a": 15}, "electron_density_of_states_mass_mₑ": 10, "effective_density_of_conduction_states_at_300_K_per_cm3": 8.5e+20, "conduction_bottom_at": "near k = (0.43, 0.43, 0.47)", "distance_to_the_next_conduction_band_eV": 0.0, "hole_mass_mₑ": 4.3, "hole_masses_by_direction_mₑ": {"along a": 3.5, "along c": 4.9, "along b": 5.1}, "hole_density_of_states_mass_mₑ": 9.5, "effective_density_of_valence_states_at_300_K_per_cm3": 7.3e+20, "valence_top_at": "near k = (0.14, 0.34, 0.04)", "distance_to_the_next_valence_band_eV": 0.0}, "structure": {"cell": {"a": 7.283, "b": 6.526, "c": 8.604}, "sites": [["Sc", "4c", 0.0948, 0.25, 0.0273], ["Se", "4c", 0.2141, 0.25, 0.6363], ["Br", "4c", 0.4379, 0.25, 0.1807], ["O", "4c", 0.2497, 0.25, 0.8291], ["O", "8d", 0.1303, 0.5674, 0.0723]], "relaxed_in": "r²SCAN", "starting_structure": "a guess, made by putting other elements into another crystal's structure, and relaxing or resizing it with learned potentials"}, "ground_state": {"method": "r²SCAN", "program": "dft", "energy_above_hull_meV_per_atom": 0, "magnetic_order": "none"}, "notes_on_the_results": {"notes": ["Two bands meet at the conduction bottom, to within 5 meV.", "HSE06 puts the valence top near k = (0, 0.42, 0), so the holes' masses may differ from these."]}, "run_times": {"this_property": ["r²SCAN single point with band energies, 6 runs (24 atoms, 24 k-points): from 13 s (bands at 36 k-points) to 51 s (bands at 320 k-points) on 16 vCPUs (Intel Xeon), summing to 3.3 min.", "r²SCAN single point with band energies (24 atoms, 24 k-points, bands at 2 k-points): 17 s on 4 vCPUs (Intel Xeon).", "BoltzTraP2, band interpolation and Boltzmann transport (24 atoms, 14 bands, 713 irreducible k-points): 21 s on 4 vCPUs (AMD EPYC).", "Together these used 56 vCPU-minutes."]}}